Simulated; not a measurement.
{"film": "amorphous In–W oxide (In:W = 14:1)", "defect": "an oxygen vacancy", "series": "Oxygen vacancies in amorphous In–W oxide (In:W = 14:1), from site to site", "method": "Plane-wave PAW DFT in our DFT code, at the one k-point (¼, ¼, ¼) and at the film's own fixed lattice. r²SCAN found the structures, with the middle of a smooth cutoff at 330 eV in the searches and then at 540 eV. HSE06, DD-PBE0 and HISS are single points at those structures, at 510 eV. DD-PBE0 has 1/ε∞ = 0.24 of exact exchange, by the film's calculated ε∞, and HISS is a double range-separated hybrid. An even number of electrons was relaxed without spin, and then tested for a lower magnetic state in r²SCAN, but in the hybrids' single points only at saddles with a narrow gap, and where W has about a fifth or more of r²SCAN's highest filled level. \"HSE06, relaxed\" is no single point, but has each structure converged again in HSE06. At each charge DFT relaxed starting structures about the site, and for a full shell that stayed there a learned potential proposed more. The lowest form at the site was taken, which needn't be the lowest in the cell. Where hops were searched, it then settled, step by step, into any lower minimum that it reaches with its electrons kept, either over less than 0.2 eV or, if that minimum is no hop away, by a way no higher than its lowest hop. Values are for the settled form unless they say otherwise. No search was made for single electrons on one or two W ions, which r²SCAN may not hold. A vacancy lies at that O site of the perfect film which is left over when all O are matched to those by the least movement, so it can move while trapped electrons stay on some of the same metals. An ionised one often settles at another site, and its main level then includes that move. Annealing, which wasn't done, would let an ionised one find lower sites and the glass close up further about it, and so raise its levels. Where no other start held two electrons, some moved metals or an O by 1 to 3 Å to make room for them, and how fast such a form arises is unknown. A hop moves an O or H by over 1.5 Å to another site, or changes what an H is bonded to. It keeps any trapped electrons at every minimum and saddle on its way, and in r²SCAN has a barrier back of at least 0.15 eV. Its barrier is r²SCAN's highest saddle over the start, with no zero-point energy or correction for images. Where it has several, those within 0.1 eV of that one were tested too, and some lower ones, as where its prefactor is large. Its rate adds the waiting time over any of them that lengthens the wait by a quarter or more in some method. An untested one may still be the slowest. A rate is along that one way, and counts no time in any minimum but the start. A hop's end may fall further. A single hop may be undone, so these aren't the activation energies of diffusion. Climbing-image nudged elastic bands (NEBs) ran towards the likeliest neighbouring minima. A saddle was sought at each hump, and any that converged was relaxed down both sides, until saddles, or NEBs with no hump, joined the two ends, or a few rounds had run. The lowest hops found are given, with each sort of end in turn. Rates are from harmonic transition-state theory with quantum modes and no thermal expansion, times Skodje and Truhlar's tunnelling factor for a parabolic barrier. A prefactor is one saddle's rate divided by exp(−barrier/kT), so it includes the zero-point energy, which the barrier leaves out. Every method's rate has r²SCAN's prefactor, in which any other mode within 15 cm⁻¹ of zero counts as 15. The modes are the whole cell's, at the lower cutoff. Structures and charges are r²SCAN's. A metal counts as bonded to O and to H within 2.65 and 2.45 Å for In and 2.55 and 2.25 Å for W. A bond to O is broken or made if it passes that by 0.15 Å on both sides. Coordinates are in Å from the O, the vacant site, the H or the middle of two H.", "film's_making": "The film is modelled by 6 cubic and periodic cells of 156 atoms, with no surface and no hydrogen of their own. They're fully oxidised (In at +3, W at +6), so no cation dopes them, and they have no carriers. A learned potential cooled each from a melt, at 30 K/ps from 1,900 to 700 K, at no pressure. Its cations began mixed at random, and cells so small can't show whether they would separate. 1 more of this film's cells was dropped for beginning to crystallise. r²SCAN relaxed the cells to zero pressure, though a cube keeps a shear stress, mostly of 1 to 2 GPa, and aged them: it put a vacancy (neutral, and +2) or a proton at each O, or a hydride beside each metal atom, relaxed, undid that and relaxed again, and kept forms that were over 0.04 eV lower with no O–O or metal–metal bond. A wider search can still find lower ones. A sputtered or ALD film isn't made so, and its structure may differ.", "known_errors": "A random sample of defects was repeated, across some tens of amorphous oxides of In or Sn with various other cations. At the same structures, 55 r²SCAN barriers differed in VASP by 0.04 eV (root mean square; 5% of their mean). Against the RPA at the same structures, 227 barriers differed by 14% of their mean in r²SCAN, 8% in HSE06, 7% in DD-PBE0 and 18% in HISS (root mean squares). On average r²SCAN's were 7% lower, and HISS's 7% higher. The following tests are of the same methods in amorphous In–Ga–Zn oxides, and not in this film. At 34 sites r²SCAN's search was repeated with twice the effort and another seed. Of their 50 lowest barriers, 37 stayed within 0.05 eV. The rest moved by a median of 24%, and three several-fold, mostly as the defect began in another form. At the full cutoff and with opposite finite differences, 12 hops' r²SCAN prefactors moved by 0.08 of a decade (root mean square; 20%), but the harmonic approximation itself wasn't tested. Converged again in cells eight times as large, in r²SCAN at the lower cutoff, 61 barriers moved by 0.10 eV (root mean square; 12% of their mean), and most where the defect rearranges the film widely. Nine more had saddles whose filled level lay over r²SCAN's conduction edge or within 0.3 eV of it, and at least four of those ionised. Even with their electrons kept at the defect, the nine fell by 25% on average (17% in HSE06 at those structures), and two by over 75%. ", "lab_check": "Nothing that this method gives for defects in this film has been checked against measurements. Against six measured amorphous oxides with Sn or Mg, HSE06's gaps were on average 31% too narrow, and HISS's and DD-PBE0's 12 and 15% off (root mean squares). What follows is of the same method in oxides of In, Ga and Zn alone. We found no measured barrier or rate that is known to be this defect's, so these values are unchecked. Models of films' anneals and transistors' drift that were built on like calculations have missed their tests against measurements.", "cell": {"atoms": "In56 W4 O96", "side_Å": 12.7, "film's_density_g/cm³": 7.04}, "site": "cell 4, site 77 (InW2), an O that was chosen at random, apart from its cell's others, but its defect then led to a lower form of the cell, in which it needn't be a typical one", "charges": [{"charge": "+2", "start": {"vacant_O_site_in_the_perfect_film,_which_isn't_the_chosen_one": {"its_metals_(and_how_many_O_each_has)": "In at 2.08 Å (6 O), W at 2.11 Å (6 O), In at 2.13 Å (5 O), In at 2.45 Å (6 O)", "Bader_charge_e": -1.29, "electron's_potential_energy_over_the_mean_at_O_eV": 0.09}}, "search": "13 relaxations at neighbouring places, 19 NEBs and 15 saddles", "hops": [{"hop": "the vacancy moves", "saddles_on_the_way": 3, "film's_change": {"furthest_move": "O by 1.82 Å", "move_over_0.5_Å": "11 O, 2 In and 1 W", "bonds_broken": "9 In–O", "bonds_made": "10 In–O and 1 W–O"}, "saddle": {"its_unstable_mode_moves_most": "O", "moving_O's_metals": "W at 1.80 Å (6 O), In at 2.15 Å (5 O)", "atoms_within_3.5_Å_of_the_moving_O_xyz": "O 0.00 0.00 0.00; W 1.60 0.74 0.38; In -0.77 -1.92 0.60; O -1.20 -1.56 -1.43; O -0.05 2.51 -0.06; O -2.28 0.21 1.11; O 1.16 0.80 2.17; O 1.66 0.98 -1.73; W -1.74 1.84 0.59; O 2.72 -0.65 0.35; In 0.56 -0.95 -2.72; O -2.19 1.61 -1.34; O 0.69 -2.20 2.09; In -0.03 2.40 -2.27; O -0.71 0.62 -3.29; O 2.55 2.35 0.36", "imaginary_wavenumber_cm⁻¹": 88}, "end": {"metals_about_the_emptied_site": "In2W"}, "end_over_the_start_eV": {"r²SCAN": 0.25, "HSE06": -0.03, "DD-PBE0": -0.01, "HISS": -0.23, "HSE06, relaxed": -0.04}, "barrier_eV": {"r²SCAN": 0.61, "HSE06": 0.27, "DD-PBE0": 0.3, "HISS": 0.01, "HSE06, relaxed": 0.27}, "barrier's_range_across_methods": {"eV": 0.6, "percent_of_their_mean": 205}, "zero-point_change_eV": 0.11, "rates": {"100 °C": {"prefactor_THz": 0.13, "log10_of_the_rate_per_second": {"r²SCAN": 2.8, "HSE06": 7.5, "DD-PBE0": 7.1, "HSE06, relaxed": 7.5}, "range_in_decades": 4.7}, "250 °C": {"prefactor_THz": 0.22, "log10_of_the_rate_per_second": {"r²SCAN": 5.4, "HSE06": 8.8, "DD-PBE0": 8.5, "HSE06, relaxed": 8.7}, "range_in_decades": 3.4}, "400 °C": {"prefactor_THz": 0.28, "log10_of_the_rate_per_second": {"r²SCAN": 6.8, "HSE06": 9.5, "DD-PBE0": 9.2, "HSE06, relaxed": 9.4}, "range_in_decades": 2.6}}, "notes": ["No rate is given where the highest saddle counted, with its zero-point energy, is under 2kT, or where it would pass kT/h, as the theory then fails."]}, {"hop": "the vacancy moves", "saddles_on_the_way": 3, "at_the_highest": "a rearrangement on the way", "film's_change": {"furthest_move": "O by 1.52 Å", "move_over_0.5_Å": "11 O, 1 W and 2 In", "bonds_broken": "8 In–O and 2 W–O", "bonds_made": "9 In–O and 1 W–O"}, "saddle": {"its_unstable_mode_moves_most": "W", "moving_O's_metals": "In at 2.08 Å (6 O), In at 2.15 Å (6 O), In at 2.25 Å (7 O)", "atoms_within_3.5_Å_of_the_moving_O_xyz": "O 0.00 0.00 0.00; In 1.64 1.28 -0.13; In -1.55 1.43 -0.42; In -1.16 -1.89 -0.41; O -1.09 -1.40 1.98; O 0.83 1.19 2.39; O -2.59 -0.42 -1.02; W 0.21 -0.49 2.78; O -1.79 1.18 1.96; O 0.03 2.90 0.21; O 0.55 -3.01 -0.06; O 3.04 -0.23 -0.67; O -1.09 1.42 -2.74; O 1.39 -1.84 2.58; O 1.98 1.86 -2.15; In 2.43 -2.42 -0.56; O -0.70 -1.91 -2.83", "imaginary_wavenumber_cm⁻¹": 106}, "end": {"metals_about_the_emptied_site": "InW"}, "end_over_the_start_eV": {"r²SCAN": 0.57, "HSE06": 0.52, "DD-PBE0": 0.53, "HISS": 0.6, "HSE06, relaxed": 0.55}, "barrier_eV": {"r²SCAN": 0.97, "HSE06": 0.89, "DD-PBE0": 0.9, "HISS": 0.93, "HSE06, relaxed": 0.86}, "barrier's_range_across_methods": {"eV": 0.11, "percent_of_their_mean": 12}, "zero-point_change_eV": 0.04, "rates": {"100 °C": {"prefactor_THz": 1.2, "log10_of_the_rate_per_second": {"r²SCAN": -1.0, "HSE06": 0.0, "DD-PBE0": -0.1, "HISS": -0.4, "HSE06, relaxed": 0.5}, "range_in_decades": 1.5}, "250 °C": {"prefactor_THz": 1.6, "log10_of_the_rate_per_second": {"r²SCAN": 2.9, "HSE06": 3.6, "DD-PBE0": 3.5, "HISS": 3.3, "HSE06, relaxed": 3.9}, "range_in_decades": 1.0}, "400 °C": {"prefactor_THz": 1.8, "log10_of_the_rate_per_second": {"r²SCAN": 5.0, "HSE06": 5.6, "DD-PBE0": 5.5, "HISS": 5.3, "HSE06, relaxed": 5.8}, "range_in_decades": 0.8}}}, {"hop": "the vacancy moves", "saddles_on_the_way": 2, "film's_change": {"furthest_move": "O by 2.42 Å", "move_over_0.5_Å": "9 O and 4 In", "bonds_broken": "10 In–O", "bonds_made": "10 In–O and 1 W–O"}, "saddle": {"its_unstable_mode_moves_most": "O", "moving_O's_metals": "In at 2.01 Å (6 O), In at 2.02 Å (4 O)", "atoms_within_3.5_Å_of_the_moving_O_xyz": "O 0.00 0.00 0.00; In -2.00 -0.13 0.20; In 0.67 0.64 -1.79; O 2.53 0.75 -0.97; O -1.70 -2.33 0.26; O 0.56 -2.30 1.73; W 0.01 -3.02 0.13; O -2.38 0.24 -1.92; In 1.70 0.79 2.69; O -2.26 -0.63 2.31; O 0.50 -0.94 -3.12; O -0.29 1.02 3.20; O 1.74 -2.81 -0.64; O -2.80 1.70 0.86", "imaginary_wavenumber_cm⁻¹": 107}, "end": {"metals_about_the_emptied_site": "In4"}, "end_over_the_start_eV": {"r²SCAN": 0.71, "HSE06": 0.44, "DD-PBE0": 0.47, "HISS": 0.27, "HSE06, relaxed": 0.43}, "barrier_eV": {"r²SCAN": 1.22, "HSE06": 0.88, "DD-PBE0": 0.91, "HISS": 0.65, "HSE06, relaxed": 0.87}, "barrier's_range_across_methods": {"eV": 0.57, "percent_of_their_mean": 62}, "zero-point_change_eV": 0.1, "rates": {"100 °C": {"prefactor_THz": 0.083, "log10_of_the_rate_per_second": {"r²SCAN": -5.6, "HSE06": -1.0, "DD-PBE0": -1.4, "HISS": 2.1, "HSE06, relaxed": -0.8}, "range_in_decades": 7.6}, "250 °C": {"prefactor_THz": 0.14, "log10_of_the_rate_per_second": {"r²SCAN": -0.6, "HSE06": 2.6, "DD-PBE0": 2.4, "HISS": 4.8, "HSE06, relaxed": 2.8}, "range_in_decades": 5.5}, "400 °C": {"prefactor_THz": 0.17, "log10_of_the_rate_per_second": {"r²SCAN": 2.1, "HSE06": 4.6, "DD-PBE0": 4.4, "HISS": 6.3, "HSE06, relaxed": 4.7}, "range_in_decades": 4.2}}}], "notes": ["The search also has a saddle that r²SCAN converged from a structure to which HSE06 had carried a higher one."]}, {"charge": "0", "start": {"vacant_O_site_in_the_perfect_film,_which_isn't_the_chosen_one": {"its_metals_(and_how_many_O_each_has)": "W at 1.85 Å (6 O), In at 2.23 Å (6 O), In at 2.44 Å (6 O)", "Bader_charge_e": -1.18, "electron's_potential_energy_over_the_mean_at_O_eV": -0.43}, "trapped_electrons": {"of_the_highest_filled_level": "W with 6 O has 29% (and gains 0.54 e), W with 5 O has 17% (and gains 0.39 e)", "closest_of_those_metals": "W–W at 2.81 Å, against 3.71 in the perfect film"}}, "search": "23 relaxations at neighbouring places, 14 NEBs and 21 saddles", "ionising": "It can give electrons to the conduction band. In r²SCAN the lowest such way found has its top 0.03 eV over the start. That is only an upper bound, and has no rate, since the band lies well over its true edge at this k-point.", "hops": "None with a converged saddle and its electrons trapped all the way was found within about 3.5 eV, which doesn't show that there is none.", "notes": ["The search went on past any minimum in which its electrons stayed on the same two metals, or in the same lone pair of a Sn, Sb or Ge, and counted that as its own site."]}], "note_on_the_runs": "A run of rough relaxations has up to four, with the time of all and the steps of the longest.", "run_times": ["rough r²SCAN relaxations of a search, in our DFT code, 29 runs (155 atoms): 94 to 1,418 s each on 4 vCPUs (AMD EPYC, Intel Xeon).", "rough r²SCAN bands, with their saddles and descents, in our DFT code, 125 runs (155 atoms): 168 to 5,004 s each on 4 vCPUs (AMD EPYC, Intel Xeon).", "r²SCAN saddle search and single point, in our DFT code, 5 runs (155 atoms): 232 to 849 s each on 8 vCPUs (AMD EPYC, Intel Xeon).", "HSE06 saddle search and single point, in our DFT code, 4 runs (155 atoms): 35 to 63 s each on one H100.", "a rough r²SCAN saddle and its descents, in our DFT code (155 atoms): 391 s on 4 vCPUs (AMD EPYC).", "single points in HSE06, DD-PBE0, HISS, with the search for lower states, in our DFT code, 6 runs (155 atoms): 40 to 48 s each on one H100.", "r²SCAN relaxation and single point, in our DFT code, 3 runs (155 atoms): 200 to 813 s each on 8 vCPUs (AMD EPYC, Intel Xeon).", "HSE06 relaxation and single point, in our DFT code, 3 runs (155 atoms): 21 to 28 s each on one H100.", "the whole cell's rough r²SCAN force constants, by finite differences, in our DFT code, 6 runs (155 atoms): 135 to 178 s each on one H100.", "single points in r²SCAN, HSE06, DD-PBE0, HISS, with the search for lower states, in our DFT code, 3 runs (155 atoms): 43 to 49 s each on one H100."]}